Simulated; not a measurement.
{"property": "cleavage with guests", "host": "AlN", "host_structure": "wurtzite", "plane": "(1 0 -1 0)", "guest": "H between sites", "coverage": "6.47 per nm², which is 1 in 1 of the plane's own cells", "series": ["The cleavage of wurtzite AlN on (1 0 -1 0), with guests between sites, 1 in 1 cell", "The cleavage of wurtzite AlN on (1 0 -1 0), with H between sites"], "definition": "The guests lie in an ordered sheet at the cut. The work of separation is the energy to part the crystal at a cut, per unit area, and so is the sum of the two new faces' energies. The rigid one moves the two sides apart with no atom relaxed, and the traction is its slope with the opening. The relaxed work's change for each guest is the guest's energy on the new face less that in the crystal, which is the segregation energy in Rice and Wang's theory of embrittlement. A negative one weakens the crystal. The number of guests is fixed, as in a fast fracture, and every cell is neutral. The relaxed work takes them from their lowest form in the crystal to their lowest on a face, and the rigid one parts the crystal as it has relaxed around them. The rigid values are those of one cut. The cut one layer further along, or one that leaves the guests on the other half, can be weaker. Other defects of the same atoms in the crystal, such as a guest on a host atom's site, with that atom pushed out, weren't searched, and may be lower. The z axis is the plane's normal, so a slab's upper face is (1 0 -1 0).", "method": "r²SCAN in VASP 6.6.1 (a patched build), on 16 sites that are 10.8 Å thick, in a cell of 3.10 × 4.98 Å, with about 12.5 Å of vacuum once they're apart. The learned potential PET-MAD ranked the plane's cuts, of which r²SCAN's lowest was taken, and searched the clean faces for a reconstruction in this cell. It then relaxed the guest from a grid over the faces and from just under them, and from the crystal's empty spheres and bonds near the cut, in 206 relaxations. r²SCAN relaxed the lowest forms, and every value and structure here is DFT's. In the crystal the plane's lattice and the cell's lean were held, and its height relaxed on the coarser mesh, so the traction at no opening isn't quite zero. Moments were tried with the guest in the crystal and on a face. Proposed forms in which a layer peels off were left out, since in a metastable crystal they begin another phase. So were clean faces on which the search's heat or hard shakes had put an atom on another element's site, or sunk one metal below another, which takes diffusion. The slab's middle, with 4 of its atoms, was held as in the crystal. The rest was relaxed on 32 k-points, and the energy is on 72 k-points, with Gaussian smearing of 0.1 eV and, where its faces differ, a dipole correction. A relaxation had that only if the slab has a gap and its two vacuum levels differ by over 1 eV. The closed cell has the same points in the plane, and its cut was opened by lengthening its third vector, with fewer points along that as it opens. All values are from plane waves to 600 eV and the PAW datasets Al, N_GW_new and H_GW. Stresses were corrected for the basis's Pulay stress. Moments, parallel on each face, were tried on the atoms that lose bonds, in the rigid cut and in any low slab with a gap under 0.6 eV. A magnetic state is given if it's over 4 meV lower, so where moments are just setting in, a traction can be too high by a few per cent of the peak. PBEsol and r²SCAN+rVV10 repeated the key energies, and the traction at r²SCAN's peak, as single points on its structures, strained to their own lattices, but for r²SCAN+rVV10, which is on r²SCAN's. HSE06 repeated the relaxed work on the unstrained structures and 15 k-points, with r²SCAN's change to the finer mesh added. The other functionals had the starting moments of r²SCAN's magnetic states, and tried no others. Bader's charges are from critic2. Neighbours are listed out to 2.30 Å, or to 1.22 times the nearest one's distance if that is more, and gaps are those on the k-mesh. There is no spin–orbit coupling, zero-point motion or temperature.", "known_errors": "Values of this sort haven't been checked against measurements. In a few tests, a finer k-mesh, a thicker slab or single points in a second code, our DFT code, moved a guest's change in the relaxed work by about 0.01 eV, or under 1% of its cell's work. A harder search of 9 random cases moved none by over 0.01 eV. Those forms are included, but a face, or a guest on a site, may have a lower one too. The changes in the rigid work and the traction depend far more on the guest's form, and on how it lies to the cut: with N in AlN, two equally low forms give the first as 0.0 and −1.0 eV. ", "doubts": ["Some of these results are doubtful; see the notes after them."], "change_in_the_relaxed_work_eV_per_guest": {"r2SCAN": -3.08, "PBEsol": -2.85, "r2SCAN+rVV10": -3.07, "HSE06": -3.18}, "agreement_on_that_change": "The methods agree on the sign. They span 0.33 eV, or 11% of their mean size.", "change_in_the_relaxed_work_percent": {"r2SCAN": -65.9, "PBEsol": -62.8, "r2SCAN+rVV10": -60.8, "HSE06": -70.7}, "change_in_the_rigid_work_eV_per_guest": {"r2SCAN": -1.13, "PBEsol": -0.97, "r2SCAN+rVV10": -1.11}, "change_in_the_peak_traction_percent": {"r2SCAN": -14.5, "PBEsol": -13.0, "r2SCAN+rVV10": -14.2}, "agreement_on_the_traction's_change": "The methods agree on the sign. They span 1.5 percentage points, or 11% of their mean size.", "relaxed_work_of_separation_J_per_m2": {"with_guests": {"r2SCAN": 1.65, "PBEsol": 1.746, "r2SCAN+rVV10": 2.06, "HSE06": 1.369}, "clean": {"r2SCAN": 4.84, "PBEsol": 4.69, "r2SCAN+rVV10": 5.24, "HSE06": 4.67}}, "peak_traction_GPa": {"with_guests": {"r2SCAN": 38.1, "PBEsol": 36.6, "r2SCAN+rVV10": 38.9}, "clean": {"r2SCAN": 44.5, "PBEsol": 42.1, "r2SCAN+rVV10": 45.3}}, "cut": {"bonds_broken_in_the_cell": "2 Al–N of 1.89 Å", "outermost_atoms": "1 Al + 1 N on both faces", "gap_between_its_atomic_planes_ang": 1.79}, "perfect_crystal_r2SCAN": {"space_group": "P6_3mc (186)", "conventional_cell_to_which_the_indices_refer": {"a_ang": 3.105, "c_ang": 4.975, "gamma": 120.0}, "gap_eV": 4.93, "atoms": [{"element": "Al", "neighbours_ang": "3 N at 1.887, 1 N at 1.899", "bader_charge_e": 2.41}, {"element": "N", "neighbours_ang": "3 Al at 1.887, 1 Al at 1.899", "bader_charge_e": -2.41}]}, "guest_in_the_crystal_r2SCAN": {"distance_from_the_cut's_middle_ang": 0.01, "neighbours_ang": "2 Al at 1.947, 1 Al at 1.962, 3 N at 2.153, 3 N at 2.284", "bader_charge_e": -0.26, "moment_muB": 0.3, "expansion_along_the_normal_ang": 0.06, "gap_eV": 1.13, "starts_on_the_coarser_mesh": [{"start": "one of the search's", "energy_eV": 0.22, "distance_from_the_cut's_middle_ang": 0.04, "neighbours_ang": "2 Al at 1.902, 1 Al at 1.949, 2 N at 2.202, 1 N at 2.225, 1 N at 2.235, 2 N at 2.262"}, {"start": "one of the search's", "energy_eV": 0.22, "distance_from_the_cut's_middle_ang": 0.03, "neighbours_ang": "2 Al at 1.904, 1 Al at 1.944, 2 N at 2.205, 1 N at 2.221, 1 N at 2.238, 2 N at 2.259"}, {"start": "one of the search's", "energy_eV": 0.23, "distance_from_the_cut's_middle_ang": 2.74, "neighbours_ang": "2 Al at 1.902, 1 Al at 1.945, 2 N at 2.206, 1 N at 2.223, 1 N at 2.236, 2 N at 2.257"}, {"start": "a trial of moments on every atom", "ended": "as the one given"}, {"start": "a trial of moments on every atom", "energy_eV": 0.0}, {"start": "a trial of moments on every atom", "energy_eV": 0.0}, {"start": "the largest empty sphere, with a moment", "energy_eV": 0.0}, {"start": "a shake of the best", "energy_eV": 0.0}], "structure": {"cell_ang": [[3.105, 0.0, 0.0], [0.0, 4.975, 0.0], [0.0, 0.0, 10.82]], "atoms_ang": ["Al -0.062 -0.011 0.924", "N -0.062 -1.951 0.955", "Al 1.491 -2.519 1.867", "N 1.491 -4.401 1.874", "Al 1.491 -0.023 3.656", "N 1.491 -1.921 3.654", "Al 3.043 -2.512 4.551", "N 3.043 -4.409 4.555", "Al 3.043 -0.022 6.349", "N 3.043 -1.920 6.343", "Al 4.596 -2.511 7.235", "N 4.596 -4.408 7.245", "Al 4.596 -0.001 9.050", "N 4.596 -1.913 9.026", "Al 6.148 -2.488 9.945", "N 6.148 -4.358 9.924", "H 1.491 -0.777 0.033"]}}, "guest_on_a_face_r2SCAN": {"face": "upper", "height_over_the_host's_outermost_atom_ang": 0.83, "neighbours_ang": "1 N at 1.025", "bader_charge_e": 0.4, "moment_muB": 0.0, "ionisation_energy_of_the_highest_filled_level_which_may_be_a_surface_state_eV": {"upper_face": 3.51, "lower_face": 2.79}, "moment_muB_per_cell": 1.0, "starts_on_the_coarser_mesh": [{"start": "one of the search's", "energy_eV": 0.11, "face": "upper", "height_over_the_host's_outermost_atom_ang": 0.82, "neighbours_ang": "1 N at 1.025"}, {"start": "a trial of moments", "ended": "as the one given"}, {"start": "a shake of the best", "energy_eV": 0.0}], "structure": {"cell_ang": [[3.105, 0.0, 0.0], [0.0, 4.975, 0.0], [0.0, 0.0, 21.5]], "atoms_ang": ["Al 0.000 0.863 6.563", "N 0.000 -2.384 6.310", "Al 1.552 -1.793 7.026", "N 1.552 -4.875 7.104", "Al 1.552 -0.032 9.015", "N 1.552 -1.901 8.983", "Al 3.105 -2.476 9.835", "N 3.105 -4.375 9.835", "Al 3.105 0.011 11.628", "N 3.105 -1.887 11.628", "Al 4.657 -2.469 12.527", "N 4.657 -4.370 12.523", "Al 4.657 -0.007 14.300", "N 4.657 -1.880 14.315", "Al 6.209 -2.431 15.283", "N 6.209 -4.346 15.156", "H 3.105 5.227 16.109"]}}, "clean_slab_r2SCAN": {"slab_gap_eV": 3.53, "ionisation_energy_of_the_highest_filled_level_which_may_be_a_surface_state_eV": 5.94, "largest_move_from_the_crystal's_sites_ang": 0.91}, "rigid_opening_with_guests_r2SCAN": {"columns": ["opening_ang", "energy_J_per_m2", "traction_GPa", "gap_eV", "largest_moment_muB"], "rows": ["0 | 0.0 | -0.03 | 1.13 | 0.3", "0.25 | 0.507 | 33.2 | 1.07 | 0.3", "0.45 | 1.237 | 38.1 | 0.95 | 0.29", "0.65 | 1.979 | 35.4 | 0.84 | 0.28", "0.9 | 2.781 | 28.5 | 0.74 | 0.26", "1.4 | 3.846 | 14.8 | 0.71 | 0.24", "2.2 | 4.528 | 4.37 | 0.81 | 0.29", "apart | 4.833 | – | 1.0 | 0.31"]}, "rigid_opening_clean_r2SCAN": {"columns": ["opening_ang", "energy_J_per_m2", "traction_GPa", "gap_eV"], "rows": ["0 | 0.0 | 0.0 | 4.93", "0.25 | 0.578 | 38.1 | 4.64", "0.45 | 1.426 | 44.5 | 4.36", "0.65 | 2.302 | 42.3 | 4.01", "0.9 | 3.273 | 35.0 | 3.47", "1.4 | 4.626 | 19.7 | 2.49", "2.2 | 5.569 | 6.28 | 1.83", "apart | 6.005 | – | 1.72"]}, "notes_on_the_results": {"doubts": ["The clean slab's relaxation reaches its held middle, whose bonds changed by up to 1.5% and whose forces reach 0.5 eV/Å. So a thicker slab may give a lower work."]}, "run_times": ["r²SCAN relaxation of the crystal, in VASP (4 atoms): 196 s on 16 vCPUs (AMD EPYC).", "a search of cuts and their faces on the learned potential PET-MAD (16 atoms): 125 s on 16 vCPUs (AMD EPYC).", "r²SCAN relaxation of a slab, in VASP, 5 runs (16 to 17 atoms): 141 to 466 s each on 16 vCPUs (AMD EPYC, Intel Xeon).", "r²SCAN relaxation of a slab, from a shake, in VASP, 3 runs (16 to 17 atoms): 346 to 835 s each on 16 vCPUs (AMD EPYC).", "a search of faces in a wider cell on the learned potential PET-MAD (16 atoms): 206 s on 16 vCPUs (AMD EPYC).", "a search of a guest's sites on the learned potential PET-MAD (16 atoms): 84 s on 16 vCPUs (AMD EPYC).", "r²SCAN single point of the closed cell, in VASP, 5 runs (16 to 17 atoms): 18 to 189 s each on 16 vCPUs (AMD EPYC, Intel Xeon).", "r²SCAN single point of a slab, in VASP, 7 runs (16 to 17 atoms): 58 to 919 s each on 16 vCPUs (AMD EPYC, Intel Xeon).", "r²SCAN single point of a partly opened cut, in VASP, 13 runs (16 to 17 atoms): 60 to 860 s each on 16 vCPUs (AMD EPYC, Intel Xeon).", "PBEsol relaxation of the crystal, in VASP (4 atoms): 38 s on 16 vCPUs (AMD EPYC).", "PBEsol single point of the closed cell, in VASP, 2 runs (16 to 17 atoms): 27 to 95 s each on 16 vCPUs (AMD EPYC, Intel Xeon).", "PBEsol single point of a slab, in VASP, 4 runs (16 to 17 atoms): 91 to 224 s each on 16 vCPUs (AMD EPYC, Intel Xeon).", "PBEsol single point of a partly opened cut, in VASP, 2 runs (16 to 17 atoms): 44 to 89 s each on 16 vCPUs (AMD EPYC, Intel Xeon).", "r²SCAN+rVV10 single point of the closed cell, in VASP, 2 runs (16 to 17 atoms): 51 to 219 s each on 16 vCPUs (AMD EPYC, Intel Xeon).", "r²SCAN+rVV10 single point of a slab, in VASP, 4 runs (16 to 17 atoms): 156 to 425 s each on 16 vCPUs (AMD EPYC).", "r²SCAN+rVV10 single point of a partly opened cut, in VASP, 2 runs (16 to 17 atoms): 116 to 1,253 s each on 16 vCPUs (AMD EPYC).", "HSE06 single point of the closed cell, in VASP, 2 runs (16 to 17 atoms): 97 to 170 s each on 32 vCPUs (AMD EPYC, Intel Xeon).", "HSE06 single point of a slab, in VASP, 2 runs (16 to 17 atoms): 137 to 250 s each on 32 vCPUs (Intel Xeon).", "a search of a guest's sites under the faces on the learned potential PET-MAD (16 atoms): 29 s on 16 vCPUs (AMD EPYC).", "a search of a guest's sites in the crystal on the learned potential PET-MAD (16 atoms): 73 s on 16 vCPUs (AMD EPYC).", "r²SCAN relaxation of the crystal with its guest, in VASP, 7 runs (17 atoms): 618 to 934 s each on 16 vCPUs (AMD EPYC, Intel Xeon).", "r²SCAN relaxation of the crystal with its guest, from a shake, in VASP (17 atoms): 1,137 s on 16 vCPUs (AMD EPYC)."]}